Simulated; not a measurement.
{"formula": "Hf2Ti3Ir", "space_group": "P6_3/mmc", "property": "plasma frequency and Fermi velocity", "method": {"name": "r²SCAN", "program": "The DFT code and BoltzTraP2 26.3.1", "known_error": "In our tests on 28 metals, its plasma frequencies missed the measured ones by 13% in the median and were mostly too high, most of all in the magnets Fe and FeSn, at 1.7 and 2.6 times the measured."}, "notes": ["BoltzTraP2 interpolated the bands from 1296 irreducible k-points. The sums over the Fermi surface are at 300 K, without spin–orbit coupling. The plasma frequency is Drude's, unscreened. All electrons are taken to have one mean free path λ, which isn't calculated. Correlations that make electrons heavier are left out.", "These are the figures of the magnetic order that is given, and can change much with that order."], "caution": "The crystal's structure or ground state is in some doubt; see the notes after the results.", "values": {"plasma_frequency_eV": 2.28, "rms_fermi_velocity_1e5_m_per_s": 1.72, "resistivity_times_mean_free_path_1e-16_ohm_m2": 17.8, "lowest_plasma_frequency_eV": 2.25, "highest_plasma_frequency_eV": 2.34, "resistivity_times_mean_free_path_along_best_axis_1e-16_ohm_m2": 16.8, "resistivity_times_mean_free_path_along_worst_axis_1e-16_ohm_m2": 18.4, "spin_polarisation_of_current_percent": -42}, "structure": {"cell": {"a": 5.51, "c": 8.222}, "sites": [["Hf", "4f", "1/3", "2/3", 0.0643], ["Ti", "6h", 0.831, 0.662, 0.25], ["Ir", "2a", 0, 0, 0]], "relaxed_in": "r²SCAN", "starting_structure": "a guess, made by putting other elements into another crystal's structure, and relaxing or resizing it with learned potentials"}, "ground_state": {"method": "r²SCAN", "program": "dft", "energy_above_hull_meV_per_atom": 0, "magnetic_order": "ferromagnetic", "kind_of_order_is_decided_in_this_method": false}, "notes_on_the_results": {"notes": ["The plasma frequency is 2.25 eV in the ab plane and 2.34 along c, with a root mean square of 2.28.", "The resistivity times λ is 18.4 × 10⁻¹⁶ Ω m² in the ab plane and 16.8 along c, with a harmonic mean of 17.8.", "The mean plasma frequency is 1.22 eV for the majority spin and 1.92 eV for the minority spin, which add in squares. In these sums the two spins have 0.48 and 0.72 states per eV and atom, with root-mean-square velocities of 1.46 and 1.88 × 10⁵ m/s. With one relaxation time, the current's spin polarisation is 42%, in favour of the minority spin.", "The remaining notes are on the crystal's structure and ground state.", "The magnetic order is undecided, since the lowest states are too close to rank with confidence. DFT often gives a metal weak moments that the real one lacks, so this one's may not be real.", "The moments vanish in a run with spin–orbit coupling, so the magnetic order that is given may exist only without it."]}, "run_times": {"this_property": ["r²SCAN single point with band energies, 11 runs (12 atoms, 486 k-points, spin-polarised): from 16 s (bands at 48 k-points) to 92 s (bands at 320 k-points) on 16 vCPUs, summing to 8.3 min.", "BoltzTraP2, band interpolation and Boltzmann transport, 5 runs (12 atoms, 25 bands): from 6 s (198 irreducible k-points) to 28 s (1,296 irreducible k-points) on 4 vCPUs, summing to 56 s.", "Together these used 2.3 vCPU-hours."]}}